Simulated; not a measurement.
{"property": "how strain changes a point defect's energies", "host": "monoclinic ZrO2", "formula": "ZrO2", "defect": "Al on a site of Zr paired with Si on a site of Zr", "symbol": "Al_Zr–Si_Zr", "method": "Plane-wave PAW DFT, in a supercell of 144 sites with one k-point away from Γ, Gaussian smearing of 0.01 eV and no symmetry, at 0 K and without vibrations, dispersion or spin–orbit coupling. Each charge starts from its own lowest site, structure and spin, which a search of many sites, rebonded shapes and random moves had found in r²SCAN and HSE06, without strain and with an older build. HSE06 relaxed the atoms to 0.005 eV/Å without strain, and to 0.01 at each strain of the series. DD-r²SCAN and r²SCAN each moved the atoms again, without strain. Each method has its own lattice and elastic constants, and its cutoff's middle is 510 eV in HSE06, 570 eV in DD-r²SCAN and 570 eV in r²SCAN. DD-r²SCAN is a dielectric-dependent global hybrid on r²SCAN, whose 20.6% of exact exchange is the inverse of r²SCAN's optical permittivity. Each relaxed cell was searched for lower electronic states. A strained one starts from the unstrained structure and magnetic order, so another form may come lower under strain. Dipoles come from the stress less the perfect supercell's, averaged over the defect's own symmetry. Charged formation energies have Kumagai and Oba's correction, with r²SCAN's static permittivity and its slope in the strain. Their dipoles take the band edge's own slope, in place of the program's estimated offset.", "known_error": "Against measurements, and as a share of their mean size, HSE06 missed the volumes of 12 dopants in Si, Ge, GaAs and diamond by 20% on average, the pressure shifts of 16 levels in Si, Ge, GaAs and InP by 19%, and the traceless dipoles of 6 defects in Si and diamond by 26%, with every clear sign right. Most of those levels' shifts are largely the band's own. No other host was checked, and so no oxide or nitride.", "definitions": "Strain and stress are positive in tension. The conventional cell's a lies along x and its b in the plane of x and y, and tensors are listed as xx, yy, zz, yz, xz and xy. The elastic dipole is minus the formation energy's slope in the strain, with the atoms' chemical potentials fixed. The relaxation volume is that energy's slope in the pressure, where 1 Å³ is 6.24 meV/GPa. It's the crystal's change of volume at a fixed number of sites. An atom's listed neighbours are only its nearest, and may leave out bonds that are over about a tenth longer. A charged defect's values depend on where its electrons go, and have the Fermi level tied to the valence band's top unless they name the conduction band. Where a strain splits either edge, dipoles and slopes take its mean, while the series takes the highest valence state and the lowest conduction one. Under biaxial strain the crystal is a film on the named plane with a free face, and under uniaxial stress a bar along the named direction with free sides, both by linear elasticity. The values hold only for the printed form and its copies under the host's symmetry. Any form on an unlike site or along an unlike bond wasn't strained, though it can lie close in energy and have slopes of the other sign.", "notes": ["By the search it can also take the charge 0, +1 and +2, at which it wasn't strained."], "host_crystal": {"space_group": "P2_1/c", "a_b_c_Å": {"HSE06": [5.15, 5.197, 5.323], "DD-r²SCAN": [5.135, 5.199, 5.305], "r²SCAN": [5.153, 5.225, 5.33]}, "β_in_HSE06_degrees": 99.6, "volume_per_atom_Å3": {"HSE06": 11.71, "DD-r²SCAN": 11.65, "r²SCAN": 11.8}, "bulk_modulus_GPa": {"HSE06": 203, "DD-r²SCAN": 185, "r²SCAN": 176}, "elastic_constants_in_HSE06_GPa": {"C11": 344, "C12": 177, "C13": 107, "C15": 45, "C22": 393, "C23": 170, "C25": -6, "C33": 293, "C35": 1, "C44": 87, "C46": -10, "C55": 92, "C66": 130}, "band_gap_eV": {"HSE06": 5.3, "DD-r²SCAN": 6.02, "r²SCAN": 4.15}, "gap_under_pressure_meV_per_GPa": {"HSE06": -3.6, "DD-r²SCAN": 1.9, "r²SCAN": 0.8}, "dipole_to_add_per_unit_charge_for_the_conduction_band_in_HSE06_eV": [0.1, 3.7, -3.5, 0.0, -2.1, 0.0]}, "states": [{"charge": -1, "net_spin_μB": 0, "structure_in_HSE06": {"point_group_within_0.1_Å": "1", "in_words": "One Si has 4 O at 1.65 to 1.67 Å, and lies 0.77 Å from a site of Zr, which in the perfect crystal has 7 neighbours at a mean 2.15 Å. One Al has 6 O at 1.86 to 2.00 Å, and lies 0.35 Å from a site of Zr, which in the perfect crystal has 7 neighbours at a mean 2.15 Å. The host's other largest moves are O by 0.67 Å, O by 0.43 Å, O by 0.38 Å and O by 0.33 Å.", "nearest_atoms_Å": ["Si -0.36 -0.93 1.22", "Al 0.36 0.93 -1.22", "O -1.05 0.09 2.32", "O 1.27 -0.71 1.15", "O -1.39 -2.25 1.27", "O -0.73 -0.45 -0.31", "O -1.19 1.95 -1.35", "O -0.30 0.13 -2.85", "O 1.13 1.92 0.33", "O 1.49 2.28 -2.19", "O 1.87 -0.28 -1.73", "O 1.26 -0.19 3.63"]}, "Bader_charges_and_volumes_in_HSE06": "Si +3.28 e and 3.1 Å³; Al +2.59 e and 3.4 Å³; the perfect host's O -1.36 e and 12.7 Å³; the perfect host's Zr +2.73 e and 9.8 Å³", "elastic_dipole_eV": {"HSE06": [-11.1, -14.0, 0.9, -0.5, 4.1, -6.7], "DD-r²SCAN": [-10.6, -16.5, 3.5, -0.9, 3.9, -6.9], "r²SCAN": [-9.8, -15.6, 3.6, -0.7, 3.8, -6.7]}, "relaxation_volume_Å3": {"HSE06": -5.2, "DD-r²SCAN": -3.3, "r²SCAN": -3.3}, "relaxation_volume_with_the_Fermi_level_at_the_conduction_band_Å3": {"HSE06": -4.7, "DD-r²SCAN": -3.6, "r²SCAN": -3.4}, "slopes_of_the_formation_energy": {"meV_per_%_of_biaxial_strain": {"(0 0 1)": {"HSE06": 277, "DD-r²SCAN": 320, "r²SCAN": 304}}, "meV_per_%_of_strain_under_uniaxial_stress": {"[1 0 0]": {"HSE06": 77, "DD-r²SCAN": 56, "r²SCAN": 55}}}}], "agreement_of_the_methods": "Each of the defect's volumes and slopes has 3 methods. Of the 4 that aren't close to zero, they agree on every sign, and their range is a median 28% of the largest size.", "series_in_HSE06": {"hydrostatic_pressure": {"volume_change_%": [-1.5, 0.0, 1.5], "pressure_GPa": [2.91, 0.0, -3.05], "band_gap_eV": [5.294, 5.296, 5.311], "charge_-1": {"change_in_formation_energy_meV": [-90, 0, 104], "mean_distance_from_Si_to_its_4_nearest_O_Å": [1.654, 1.655, 1.655], "mean_distance_from_Al_to_its_6_nearest_O_Å": [1.953, 1.961, 1.969]}}, "biaxial_strain_on_(0 0 1)": {"strain_%": [-2.0, -1.0, 0.0, 1.0, 2.0], "stress_GPa": [-8.19, -4.09, 0.0, 3.97, 7.74], "volume_change_per_unit_strain": 1.05, "band_gap_eV": [5.553, 5.396, 5.296, 5.226, 5.17], "rise_of_the_valence_top_beyond_its_mean_slope_meV": [-42, -12, 0, -10, -36], "charge_-1": {"change_in_formation_energy_meV": [-663, -309, 0, 247, 416], "mean_distance_from_Si_to_its_4_nearest_O_Å": [1.652, 1.654, 1.655, 1.654, 1.652], "mean_distance_from_Al_to_its_6_nearest_O_Å": [1.943, 1.952, 1.961, 1.968, 1.974]}}, "uniaxial_stress_along_[1 0 0]": {"strain_%": [-1.0, 0.0, 1.0], "stress_GPa": [-2.3, 0.0, 2.43], "volume_change_per_unit_strain": 0.47, "band_gap_eV": [5.296, 5.296, 5.285], "charge_-1": {"change_in_formation_energy_meV": [-75, 0, 83], "mean_distance_from_Si_to_its_4_nearest_O_Å": [1.654, 1.655, 1.655], "mean_distance_from_Al_to_its_6_nearest_O_Å": [1.957, 1.961, 1.964]}}}, "run_times": ["HSE06 relaxation and search for lower states of the perfect supercell, in the DFT code (144 atoms): 37 s on one H200.", "HSE06 relaxation and search for lower states, in the DFT code (144 atoms): 33 s on one H100.", "HSE06 relaxations and searches for lower states under strain of the perfect supercell, in the DFT code, 2 runs (144 atoms): 54 to 107 s each on one H100.", "HSE06 relaxations and searches for lower states under strain of the perfect supercell, in the DFT code (144 atoms): 51 s on one H200.", "HSE06 relaxations and searches for lower states under strain, in the DFT code (144 atoms): 222 s on one H100.", "DD-r²SCAN relaxation and search for lower states of the perfect supercell, in the DFT code (144 atoms): 49 s on one H200.", "DD-r²SCAN relaxation and search for lower states, in the DFT code (144 atoms): 51 s on one H100.", "r²SCAN relaxation and search for lower states of the perfect supercell, in the DFT code (144 atoms): 147 s on 8 vCPUs (AMD EPYC).", "r²SCAN relaxation and search for lower states, in the DFT code (144 atoms): 230 s on 8 vCPUs (AMD EPYC 9755)."]}